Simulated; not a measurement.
{"formula": "CsKVS3", "space_group": "C2/m", "property": "effective masses", "method": {"name": "r²SCAN+rVV10 without spin–orbit coupling or phonons, as the bare bands' conductivity masses, averaged over each edge's carriers at 300 K", "program": "The DFT code and BoltzTraP2 26.3.1"}, "notes": ["A carrier's mass is the harmonic mean over directions.", "The distance to the next band is the least at one k-point, among the states within 0.1 eV of the edge.", "Values are capped at 50 mₑ. A heavier mass is only rough, and the interpolation's noise can make it far too light.", "Coordinates of k are in the reciprocal axes of the conventional cell."], "caution": "Some of these results are doubtful; see the notes after them.", "values": {"electron_mass_mₑ": 3.0, "electron_masses_by_direction_mₑ": {"at 16° from the normal to the bc plane": 1.6, "at 16° from c": 4.2, "along b": 6.9}, "electron_density_of_states_mass_mₑ": 3.0, "effective_density_of_conduction_states_at_300_K_per_cm3": 1.3e+20, "conduction_bottom_at": "Γ", "distance_to_the_next_conduction_band_eV": 0.4, "hole_mass_mₑ": 4.5, "hole_masses_by_direction_mₑ": {"along b": 1.6, "along c": 36, "normal to the bc plane": "over 50"}, "hole_density_of_states_mass_mₑ": 9.0, "effective_density_of_valence_states_at_300_K_per_cm3": 6.8e+20, "valence_top_at": "zone-boundary point k = (0.5, 0.5, −0.5)", "distance_to_the_next_valence_band_eV": 1.28}, "structure": {"cell": {"a": 13.385, "b": 6.971, "c": 9.742, "beta": 128.26}, "sites": [["Cs", "4i", 0.2055, 0, 0.8204], ["K", "4i", 0.4192, 0, 0.6489], ["V", "4i", 0.1124, 0, 0.1723], ["S", "4g", 0, 0.2504, 0], ["S", "4i", 0.1174, 0, 0.3958], ["S", "4i", 0.3012, 0, 0.2472]], "relaxed_in": "r²SCAN+rVV10", "starting_structure": "a guess, made by putting other elements into another crystal's structure, and relaxing or resizing it with learned potentials"}, "ground_state": {"method": "r²SCAN+rVV10", "program": "dft", "energy_above_hull_meV_per_atom": 3, "magnetic_order": "none"}, "notes_on_the_results": {"notes": ["Holes, whose edge lies at the zone-boundary point k = (0.5, 0.5, −0.5): 1.57 mₑ along b, 36.3 along c and 240 normal to the bc plane, with a harmonic mean of 4.48. Their density-of-states mass, with all bands and valleys, is 9.02 mₑ. At the edge's own wavevector, the next band lies 1.41 eV lower. Among the states within 0.1 eV of the edge, that vertical distance falls to about 1.28 eV.", "The gap of these bands, 0.84 eV, is well under HSE06's with spin–orbit coupling, 1.98, so their edges may be other states than the real ones, or have other shapes.", "The remaining notes are on the crystal's structure and ground state.", "At its size, the gap in r²SCAN+rVV10 is typically 20 to 40% too narrow, by our tests, and can be under half the real one."], "on_the_method": {"known_error": "We have no test on bands as narrow as its holes', whose masses depend strongly on the functional, and whose real carriers often hop as small polarons."}}, "run_times": {"this_property": ["r²SCAN+rVV10 single point with band energies, 5 runs (12 atoms, 72 k-points): from 9 s (bands at 46 k-points) to 20 s (bands at 320 k-points) on 16 vCPUs, summing to 68 s.", "BoltzTraP2, band interpolation and Boltzmann transport (12 atoms, 3 bands, 393 irreducible k-points): 4 s on 4 vCPUs (AMD EPYC).", "Together these used 18 vCPU-minutes."]}}